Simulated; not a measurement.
{"material": "P6₃/mmc Zr(10-11) on F-43m SiC(110)", "family": "metals on semiconductors and insulators", "design": {"substrate": "SiC", "film": "Zr", "fit": 1}, "method": "One abrupt interface between two stoichiometric slabs in vacuum, at 0 K, with the film strained to the substrate. Indices are on the axes of each space group's standard setting. Each crystal was relaxed beforehand in r²SCAN+rVV10 in VASP. The learned potential PET-MAD ranked its faces and endings, and with D3 chose the arrangement, and but for magnetic metals and some other magnets set the film's thinning and inner displacements and each slab's far face, which DFT holds as they are. r²SCAN+rVV10 in our DFT code (PAW, 480 eV, dipole correction) relaxed up to 6 Å on each side of the interface, and the same atoms of each slab alone, for up to three pairs of endings. The values are those of the pair with the highest work of separation less the cost of its two cuts, which is the potential's less what the bare slabs gain in DFT. Band edges are those of the unstrained bulk crystals in HSE06, plus any spin–orbit shift from r²SCAN in VASP, lined up by the atoms' potentials in each slab's middle, and followed to the interface along any field there.", "check_against_measurements": {"summary": "The barriers were compared with published measurements on 249 pairs, whatever face was measured and with a pair's two barriers related by its measured gap, and were 0.45 eV off for electrons and 0.53 for holes (root mean square), with the largest misses on wide gaps. Their differences between two substrates under one metal beat predicting none, though for electrons only narrowly without the gaps of over 5 eV, but those between two metals on one substrate didn't: they were 0.44 eV off against 0.38, though 70% of those measured at 0.2 eV or more had the right sign. The works were compared with those of 62 pairs, mostly from liquid drops on ceramics or glass and then raised by 28% (the median by which the solid metals' calculated surface energies exceed their liquids' measured surface tensions), and were 0.76 J/m² too high on average, most of all on nitrides, SiC and diamond, and their differences were worse than predicting none (1.04 against 0.54 J/m²). The dipole is unchecked. Where two metals' barriers were calculated to differ by 0.65 eV or more, the measured difference was typically a third of that, so a ranking of metals is the calculation's, and may not hold in real contacts. The 25 electron barriers that were calculated at 0.6 eV or less, with 1.5 eV or more for holes, were 0.5 eV too low on average. About a fifth of the library was added after this comparison: most of its magnets, ordered alloys and semimetals, every crystal of over 24 atoms, and those with Pr, Nd or a noble gas. Eleven electron barriers with those metals, seven of them Cr's, were then 0.77 eV off, or 0.43 without Cr on BN, which was 2.2 eV too low. Three more were stopped unfinished.", "properties": {"electron barrier": {"bar": "missed, with an error in a change of substrate of 0.63 eV, against a bar of 0.40 and 1.31 for predicting no change", "least_change_taken_as_resolved": "0.65 eV"}, "hole barrier": {"bar": "missed, with an error in a change of substrate of 0.80 eV, against a bar of 0.40 and 1.71 for predicting no change", "least_change_taken_as_resolved": "0.8 eV"}}, "failed": {"a barrier's change between two metals on one substrate": "an error of 0.44 eV, against a bar of 0.40 and 0.38 for predicting no change", "work of separation": "an error in a change of 1.04 J/m², against a bar of 0.45 and 0.54 for predicting no change"}}, "known_limit": "Against measurements of liquid metals on crystals with a gap, this method's works of separation did worse than predicting no change. They are those of ideal, clean faces, and can be many times the measured ones, above all on diamond, SiC and nitrides. Our DFT code often warns that a k-mesh, which is shifted off Γ, lacks the crystal's symmetry. For 107 bulk crystals with that warning, the HSE06 gaps were within 0.1 eV of VASP's. Its effect on the slabs is untested.", "warnings": ["Nothing tests how far the two crystals would react in time, or whether this interface could be grown. Other faces, endings or oxygen contents can give very different values."], "caution": "Some of these results are doubtful; see the notes after them.", "substrate": {"formula": "SiC", "space_group": "F-43m", "lattice_lengths_A": [4.35, 4.35, 4.35], "face": "(110)", "cells_in_the_ending": 1, "outer_planes_before_relaxing": "SiC, SiC at 1.5 Å", "on_the_relaxed_bare_face": "each element's outermost atom lies at a depth of 0.0 Å for C and 0.2 Å for Si", "hse06_gap_eV": 2.22, "r2scan_rvv10_gap_without_spin_orbit_coupling_eV": 1.68, "spin_orbit_coupling_included": false, "bare_ionisation_energy_eV": 6.72, "bare_electron_affinity_eV": 4.5}, "film": {"formula": "Zr", "space_group": "P6_3/mmc", "lattice_lengths_A": [3.236, 3.236, 5.14], "face": "(10-11)", "cells_in_the_ending": 1, "outer_planes_before_relaxing": "Zr, Zr at 0.4 Å, Zr at 2.5 Å, Zr at 2.9 Å", "note": "The lattice lengths are the unstrained crystal's, and the bare levels the strained film's.", "bare_work_function_eV": 3.92}, "fit": "5 cells of Zr(10-11) on 7 of SiC(110), with [1-10-1] along [1-11], in 93.7 Å² and 218 atoms; the film is strained by +0.3% and −1.4% in the plane and +0.6% along its normal", "values": {"electron_barrier_eV": 0.77, "hole_barrier_eV": 1.46, "work_of_separation_J_per_m2": 4.28, "shortest_distance_across_A": 2.17, "interface_dipole_eV": -1.34}, "standard_errors": {}, "definitions": {"electron_barrier_eV": "The substrate's conduction edge less the Fermi level.", "hole_barrier_eV": "The Fermi level less the substrate's valence edge.", "work_of_separation_J_per_m2": "The energy to part the interface into two relaxed slabs, with the film still strained.", "shortest_distance_across_A": "The shortest distance between an atom of the substrate and one of the film.", "interface_dipole_eV": "How far joining raises the film's levels against the substrate's, from where a common vacuum level puts them."}, "search": ["the learned potential PET-MAD, with D3's dispersion, relaxed 32 placings, and has a work of separation of 4.29 J/m² for this one", "SiC ends, before relaxing and in one cell of its face, in SiC, SiC at 1.5 Å", "Zr ends, before relaxing and in one cell of its face, in Zr, Zr at 0.4 Å, Zr at 2.5 Å, Zr at 2.9 Å"], "other_endings": [], "bonding": "shortest distance across 2.17 Å (Zr–C, the film's atom first); contacts within 1.17 times their covalent radii and 0.7 Å of both atoms' shortest: Zr–C 10.7 per nm² at 2.17–2.61 Å, Zr–Si 16.0 per nm² at 2.67–3.09 Å", "structure": {"cell_A": [[-6.152, 4.35, 0.0], [-9.228, -8.701, 0.0], [0.0, 0.0, 43.2]], "symbols": "Si C Si C Si C Si C Si C Si C Si C Si C Si C Si C Si C Si C Si C Si C Si C Si C Si C Si C Si C Si C Si C Si C Si C Si C Si C Si C Si C Si C Si C Si C Si C Si C Si C Si C Si C Si C Si C Si C Si C Si C Si C Si C Si C Si C Si C Si C Si C Si C Si C Si C Si C Si C Si C Si C Si C Si C Si C Si C Si C Si C Si C Si C Si C Si C Si C Si C Si C Si C Si C Si C Si C Si C Si C Si C Si C Si C Si C Si C Si C Si C Si C Si C Si C Si C Zr Zr Zr Zr Zr Zr Zr Zr Zr Zr Zr Zr Zr Zr Zr Zr Zr Zr Zr Zr Zr Zr Zr Zr Zr Zr Zr Zr Zr Zr Zr Zr Zr Zr Zr Zr Zr Zr Zr Zr Zr Zr Zr Zr Zr Zr Zr Zr Zr Zr", "substrate_atoms": 168, "positions_from_the_learned_potential_A": [[-10.77, -2.4, 7.38], [-12.31, -3.22, 7.15], [-12.31, -4.35, 8.62], [-10.77, -1.06, 8.65], [-10.77, -2.18, 10.22], [-12.31, -3.27, 10.2], [-12.31, -4.35, 11.74], [-10.77, -1.08, 11.74], [-10.77, -2.18, 13.28], [-12.3, -3.26, 13.28], [-12.3, -4.35, 14.82], [-10.77, -1.09, 14.82], [-10.77, -2.18, 16.35], [-12.3, -3.26, 16.35], [-12.3, -4.35, 17.89], [-10.77, -1.09, 17.89], [-10.77, -2.17, 19.44], [-12.3, -3.26, 19.42], [-12.3, -4.34, 20.95], [-10.77, -1.08, 20.98], [-10.77, -2.15, 22.55], [-12.3, -3.23, 22.46], [-12.27, -4.34, 23.98], [-10.77, -1.11, 24.12], [-7.69, -2.4, 7.38], [-9.23, -3.22, 7.15], [-9.23, -4.35, 8.62], [-7.69, -1.06, 8.65], [-7.69, -2.18, 10.22], [-9.23, -3.27, 10.2], [-9.23, -4.35, 11.74], [-7.69, -1.08, 11.74], [-7.69, -2.18, 13.28], [-9.23, -3.26, 13.28], [-9.23, -4.35, 14.82], [-7.69, -1.09, 14.82], [-7.69, -2.18, 16.35], [-9.23, -3.26, 16.35], [-9.23, -4.35, 17.89], [-7.69, -1.09, 17.89], [-7.69, -2.17, 19.43], [-9.23, -3.26, 19.42], [-9.23, -4.34, 20.95], [-7.68, -1.08, 20.96], [-7.68, -2.14, 22.51], [-9.22, -3.22, 22.48], [-9.23, -4.37, 23.96], [-7.66, -1.03, 24.02], [-7.69, 1.95, 7.38], [-9.23, 1.13, 7.15], [-9.23, 0.0, 8.62], [-1.54, -1.06, 8.65], [-7.69, 2.17, 10.22], [-9.23, 1.08, 10.2], [-9.23, 0.0, 11.74], [-1.54, -1.08, 11.74], [-7.69, 2.18, 13.28], [-9.23, 1.09, 13.28], [-9.23, 0.0, 14.82], [-1.54, -1.09, 14.82], [-7.69, 2.18, 16.35], [-9.23, 1.09, 16.35], [-9.23, 0.0, 17.89], [-1.54, -1.09, 17.89], [-7.69, 2.18, 19.44], [-9.23, 1.09, 19.42], [-9.22, -0.0, 20.94], [-1.54, -1.1, 20.99], [-7.69, 2.17, 22.56], [-9.23, 1.09, 22.46], [-9.23, -0.05, 23.95], [-1.54, -1.17, 24.14], [-4.62, -2.4, 7.38], [-6.15, -3.22, 7.15], [-6.15, -4.35, 8.62], [-4.62, -1.06, 8.65], [-4.62, -2.18, 10.22], [-6.15, -3.27, 10.2], [-6.15, -4.35, 11.74], [-4.62, -1.08, 11.74], [-4.61, -2.18, 13.28], [-6.15, -3.26, 13.28], [-6.15, -4.35, 14.82], [-4.61, -1.09, 14.82], [-4.61, -2.18, 16.35], [-6.15, -3.26, 16.35], [-6.15, -4.35, 17.89], [-4.61, -1.09, 17.89], [-4.61, -2.18, 19.43], [-6.15, -3.26, 19.42], [-6.16, -4.36, 20.95], [-4.62, -1.1, 20.97], [-4.61, -2.21, 22.5], [-6.17, -3.26, 22.48], [-6.19, -4.42, 23.96], [-4.61, -1.2, 24.03], [-4.62, 1.95, 7.38], [-6.15, 1.13, 7.15], [-6.15, 0.0, 8.62], [-13.84, -5.41, 8.65], [-4.62, 2.17, 10.22], [-6.15, 1.08, 10.2], [-6.15, 0.0, 11.74], [-13.84, -5.43, 11.74], [-4.61, 2.18, 13.28], [-6.15, 1.09, 13.28], [-6.15, 0.0, 14.82], [-13.84, -5.44, 14.82], [-4.61, 2.18, 16.35], [-6.15, 1.09, 16.35], [-6.15, 0.0, 17.89], [-13.84, -5.44, 17.89], [-4.61, 2.18, 19.44], [-6.15, 1.09, 19.43], [-6.14, 0.01, 20.96], [-13.83, -5.43, 20.98], [-4.6, 2.22, 22.55], [-6.12, 1.12, 22.49], [-6.08, -0.05, 23.97], [-13.84, -5.36, 24.07], [-10.77, -6.75, 7.38], [-3.08, 1.13, 7.15], [-3.08, 0.0, 8.62], [-10.77, -5.41, 8.65], [-10.77, -6.53, 10.22], [-3.08, 1.08, 10.2], [-3.08, 0.0, 11.74], [-10.77, -5.43, 11.74], [-10.77, -6.53, 13.28], [-3.08, 1.09, 13.28], [-3.08, -0.0, 14.82], [-10.77, -5.44, 14.82], [-10.77, -6.53, 16.35], [-3.08, 1.09, 16.35], [-3.08, 0.0, 17.89], [-10.77, -5.44, 17.89], [-10.77, -6.53, 19.42], [-3.08, 1.08, 19.43], [-3.08, -0.01, 20.97], [-10.77, -5.44, 20.94], [-10.78, -6.54, 22.47], [-3.09, 1.09, 22.52], [-3.09, -0.09, 24.02], [-10.77, -5.41, 23.9], [-7.69, -6.75, 7.38], [-9.23, -7.57, 7.15], [-9.23, -8.7, 8.62], [-7.69, -5.41, 8.65], [-7.69, -6.53, 10.22], [-9.23, -7.62, 10.2], [-9.23, -8.7, 11.74], [-7.69, -5.43, 11.74], [-7.69, -6.53, 13.28], [-9.23, -7.61, 13.28], [-15.38, -4.35, 14.82], [-7.69, -5.44, 14.82], [-7.69, -6.53, 16.35], [-9.23, -7.61, 16.35], [-6.15, 4.35, 17.89], [-7.69, -5.44, 17.89], [-7.69, -6.53, 19.43], [-9.23, -7.62, 19.42], [-6.16, 4.34, 20.95], [-7.7, -5.44, 20.96], [-7.71, -6.55, 22.5], [-9.25, -7.62, 22.47], [-0.04, -0.02, 23.99], [-7.71, -5.52, 24.03], [-2.98, -0.94, 36.05], [-8.32, 0.3, 35.7], [-7.25, 2.62, 33.78], [-6.46, -0.42, 33.3], [-8.46, 0.9, 31.24], [-1.5, -0.39, 30.85], [-6.55, 0.02, 28.69], [-2.71, -2.17, 28.43], [-1.55, -0.18, 26.32], [-7.61, 1.17, 25.87], [-15.28, -4.42, 36.05], [-5.24, 1.17, 35.7], [-13.4, -5.21, 33.78], [-3.39, 0.45, 33.3], [-5.39, 1.77, 31.24], [-13.8, -3.87, 30.85], [-3.44, 0.91, 28.74], [-5.76, 3.05, 28.42], [-13.84, -3.62, 26.14], [-4.41, 2.01, 25.93], [-12.21, -3.55, 36.05], [-11.39, -6.66, 35.7], [-10.33, -4.34, 33.78], [-9.54, -7.38, 33.3], [-11.54, -6.06, 31.24], [-10.73, -3.0, 30.85], [-9.55, -6.91, 28.71], [-11.94, -4.74, 28.42], [-10.76, -2.71, 26.05], [-10.56, -5.96, 25.97], [-9.13, -2.68, 36.05], [-8.32, -5.79, 35.7], [-7.25, -3.47, 33.78], [-12.62, -2.16, 33.3], [-8.46, -5.19, 31.24], [-7.65, -2.13, 30.85], [-12.59, -1.75, 28.66], [-8.84, -3.81, 28.56], [-7.65, -1.93, 26.08], [-7.74, -4.89, 26.18], [-6.06, -1.81, 36.05], [-5.24, -4.92, 35.7], [-4.17, -2.6, 33.78], [-9.54, -1.29, 33.3], [-5.39, -4.32, 31.24], [-4.57, -1.26, 30.85], [-9.57, -0.89, 28.61], [-5.78, -2.97, 28.54], [-4.65, -0.91, 26.26], [-4.64, -4.0, 26.12]], "relaxed_positions_A": [[-10.77, -2.4, 7.38], [-12.31, -3.22, 7.15], [-12.31, -4.35, 8.62], [-10.77, -1.06, 8.65], [-10.77, -2.18, 10.22], [-12.31, -3.27, 10.2], [-12.31, -4.35, 11.74], [-10.77, -1.08, 11.74], [-10.77, -2.18, 13.28], [-12.3, -3.26, 13.28], [-12.3, -4.35, 14.82], [-10.77, -1.09, 14.82], [-10.77, -2.18, 16.35], [-12.3, -3.26, 16.35], [-12.3, -4.35, 17.89], [-10.77, -1.09, 17.89], [-10.77, -2.17, 19.44], [-12.31, -3.26, 19.42], [-12.3, -4.34, 20.95], [-10.76, -1.08, 20.98], [-10.77, -2.14, 22.55], [-12.29, -3.23, 22.46], [-12.22, -4.3, 23.99], [-10.76, -1.1, 24.16], [-7.69, -2.4, 7.38], [-9.23, -3.22, 7.15], [-9.23, -4.35, 8.62], [-7.69, -1.06, 8.65], [-7.69, -2.18, 10.22], [-9.23, -3.27, 10.2], [-9.23, -4.35, 11.74], [-7.69, -1.08, 11.74], [-7.69, -2.18, 13.28], [-9.23, -3.26, 13.28], [-9.23, -4.35, 14.82], [-7.69, -1.09, 14.82], [-7.69, -2.18, 16.35], [-9.23, -3.26, 16.35], [-9.23, -4.35, 17.89], [-7.69, -1.09, 17.89], [-7.69, -2.17, 19.43], [-9.23, -3.26, 19.43], [-9.24, -4.35, 20.97], [-7.68, -1.08, 20.97], [-7.68, -2.16, 22.52], [-9.22, -3.22, 22.5], [-9.23, -4.37, 23.98], [-7.66, -1.06, 24.05], [-7.69, 1.95, 7.38], [-9.23, 1.13, 7.15], [-9.23, 0.0, 8.62], [-1.54, -1.06, 8.65], [-7.69, 2.17, 10.22], [-9.23, 1.08, 10.2], [-9.23, 0.0, 11.74], [-1.54, -1.08, 11.74], [-7.69, 2.18, 13.28], [-9.23, 1.09, 13.28], [-9.23, 0.0, 14.82], [-1.54, -1.09, 14.82], [-7.69, 2.18, 16.35], [-9.23, 1.09, 16.35], [-9.23, 0.0, 17.89], [-1.54, -1.09, 17.89], [-7.69, 2.17, 19.44], [-9.23, 1.09, 19.42], [-9.22, -0.0, 20.95], [-1.54, -1.1, 21.0], [-7.69, 2.16, 22.56], [-9.22, 1.08, 22.48], [-9.2, -0.05, 23.98], [-1.54, -1.18, 24.16], [-4.62, -2.4, 7.38], [-6.15, -3.22, 7.15], [-6.15, -4.35, 8.62], [-4.62, -1.06, 8.65], [-4.62, -2.18, 10.22], [-6.15, -3.27, 10.2], [-6.15, -4.35, 11.74], [-4.62, -1.08, 11.74], [-4.61, -2.18, 13.28], [-6.15, -3.26, 13.28], [-6.15, -4.35, 14.82], [-4.61, -1.09, 14.82], [-4.61, -2.18, 16.35], [-6.15, -3.26, 16.35], [-6.15, -4.35, 17.89], [-4.61, -1.09, 17.89], [-4.62, -2.18, 19.43], [-6.16, -3.27, 19.43], [-6.16, -4.36, 20.96], [-4.62, -1.11, 20.99], [-4.62, -2.22, 22.53], [-6.17, -3.29, 22.5], [-6.21, -4.44, 23.99], [-4.62, -1.22, 24.09], [-4.62, 1.95, 7.38], [-6.15, 1.13, 7.15], [-6.15, 0.0, 8.62], [-13.84, -5.41, 8.65], [-4.62, 2.17, 10.22], [-6.15, 1.08, 10.2], [-6.15, 0.0, 11.74], [-13.84, -5.43, 11.74], [-4.61, 2.18, 13.28], [-6.15, 1.09, 13.28], [-6.15, 0.0, 14.82], [-13.84, -5.44, 14.82], [-4.61, 2.18, 16.35], [-6.15, 1.09, 16.35], [-6.15, 0.0, 17.89], [-13.84, -5.44, 17.89], [-4.61, 2.17, 19.44], [-6.15, 1.09, 19.43], [-6.14, 0.01, 20.97], [-13.83, -5.43, 20.98], [-4.6, 2.23, 22.56], [-6.12, 1.12, 22.51], [-6.09, -0.05, 23.98], [-13.82, -5.32, 24.11], [-10.77, -6.75, 7.38], [-3.08, 1.13, 7.15], [-3.08, 0.0, 8.62], [-10.77, -5.41, 8.65], [-10.77, -6.53, 10.22], [-3.08, 1.08, 10.2], [-3.08, 0.0, 11.74], [-10.77, -5.43, 11.74], [-10.77, -6.53, 13.28], [-3.08, 1.09, 13.28], [-3.08, 0.0, 14.82], [-10.77, -5.44, 14.82], [-10.77, -6.53, 16.35], [-3.08, 1.09, 16.35], [-3.08, 0.0, 17.89], [-10.77, -5.44, 17.89], [-10.77, -6.53, 19.42], [-3.08, 1.08, 19.44], [-3.09, -0.01, 20.98], [-10.77, -5.44, 20.95], [-10.78, -6.55, 22.48], [-3.1, 1.08, 22.54], [-3.11, -0.1, 24.03], [-10.77, -5.44, 23.93], [-7.69, -6.75, 7.38], [-9.23, -7.57, 7.15], [-9.23, -8.7, 8.62], [-7.69, -5.41, 8.65], [-7.69, -6.53, 10.22], [-9.23, -7.62, 10.2], [-9.23, -8.7, 11.74], [-7.69, -5.43, 11.74], [-7.69, -6.53, 13.28], [-9.23, -7.61, 13.28], [-15.38, -4.35, 14.82], [-7.69, -5.44, 14.82], [-7.69, -6.53, 16.35], [-9.23, -7.61, 16.35], [-6.15, 4.35, 17.89], [-7.69, -5.44, 17.89], [-7.7, -6.53, 19.43], [-9.23, -7.62, 19.43], [-6.16, 4.34, 20.96], [-7.7, -5.45, 20.98], [-7.71, -6.56, 22.52], [-9.25, -7.63, 22.48], [-0.06, -0.04, 23.99], [-7.73, -5.55, 24.07], [-2.95, -0.82, 36.07], [-8.28, 0.42, 35.72], [-7.22, 2.74, 33.8], [-6.43, -0.31, 33.32], [-8.43, 1.02, 31.26], [-1.46, -0.28, 30.87], [-6.57, 0.11, 28.73], [-2.72, -2.06, 28.46], [-1.61, -0.11, 26.32], [-7.54, 1.3, 25.93], [-15.25, -4.3, 36.07], [-5.21, 1.29, 35.72], [-13.37, -5.09, 33.8], [-3.36, 0.56, 33.32], [-5.36, 1.89, 31.26], [-13.77, -3.76, 30.87], [-3.44, 1.01, 28.8], [-5.76, 3.12, 28.39], [-13.83, -3.57, 26.05], [-4.18, 2.09, 25.95], [-12.18, -3.43, 36.07], [-11.36, -6.55, 35.72], [-10.29, -4.22, 33.8], [-9.51, -7.27, 33.32], [-11.51, -5.94, 31.26], [-10.69, -2.89, 30.87], [-9.52, -6.84, 28.76], [-11.94, -4.69, 28.38], [-10.72, -2.63, 26.06], [-10.4, -6.01, 25.99], [-9.1, -2.56, 36.07], [-8.28, -5.68, 35.72], [-7.22, -3.35, 33.8], [-12.58, -2.05, 33.32], [-8.43, -5.07, 31.26], [-7.62, -2.02, 30.87], [-12.59, -1.7, 28.68], [-8.84, -3.69, 28.56], [-7.62, -1.86, 26.15], [-7.76, -4.82, 26.23], [-6.02, -1.69, 36.07], [-5.21, -4.8, 35.72], [-4.14, -2.48, 33.8], [-9.51, -1.18, 33.32], [-5.36, -4.2, 31.26], [-4.54, -1.15, 30.87], [-9.59, -0.74, 28.65], [-5.79, -2.91, 28.55], [-4.74, -0.75, 26.31], [-4.62, -3.83, 26.06]], "largest_force_eV_per_A": 0.076}, "notes_on_the_results": {"warnings": ["Alone, the slab of SiC has states deep in its gap, as a face that isn't fully reconstructed does. Its bare levels, the dipole and the work may therefore be far from a real surface's, and so may the line-up where the crystals hardly bond."]}, "run_times": ["structure search with the learned potential PET-MAD and D3 (218 atoms): 775 s on 16 vCPUs (AMD EPYC).", "r²SCAN+rVV10 potentials and edges of a bulk crystal in our DFT code (2 atoms): 6 s on 16 vCPUs (Intel Xeon).", "HSE06 band edges of a bulk crystal in our DFT code (2 atoms): 8 s on 16 vCPUs (Intel Xeon).", "r²SCAN+rVV10 relaxation of a slab in our DFT code, 3 runs (50 to 218 atoms): 74 to 975 s each on 16 vCPUs (AMD EPYC, Intel Xeon).", "r²SCAN+rVV10 single point of a slab in our DFT code, 3 runs (50 to 218 atoms): 86 to 288 s each on 16 vCPUs (AMD EPYC, Intel Xeon)."]}